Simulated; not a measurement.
{"property": "how strain changes a point defect's energies", "host": "β-Ga2O3", "formula": "Ga2O3", "defect": "Zn on a site of Ga", "symbol": "Zn_Ga", "method": "Plane-wave PAW DFT, in a supercell of 170 sites with one k-point away from Γ, Gaussian smearing of 0.01 eV and no symmetry, at 0 K and without vibrations, dispersion or spin–orbit coupling. Each charge starts from its own lowest site, structure and spin, which a search of many sites, rebonded shapes and random moves had found in r²SCAN and HSE06, without strain and with an older build. HSE06 relaxed the atoms to 0.005 eV/Å without strain, and to 0.01 at each strain of the series. DD-r²SCAN, r²SCAN and HSEsol each moved the atoms again, without strain. Each method has its own lattice and elastic constants, and its cutoff's middle is 510 eV in HSE06, 570 eV in DD-r²SCAN, 570 eV in r²SCAN and 570 eV in HSEsol. DD-r²SCAN is a dielectric-dependent global hybrid on r²SCAN, whose 26.5% of exact exchange is the inverse of r²SCAN's optical permittivity. G₀W₀ gives only the slope of the host's gap, on r²SCAN's orbitals and lattice and among 4×2×2 k-points, and warned that its gap or screening isn't converged. Each relaxed cell was searched for lower electronic states, with an open shell's net spin held. A strained one starts from the unstrained structure and magnetic order, so another form may come lower under strain. Dipoles come from the stress less the perfect supercell's, averaged over the defect's own symmetry. Charged formation energies have Kumagai and Oba's correction, with r²SCAN's static permittivity and its slope in the strain. Their dipoles take the band edge's own slope, in place of the program's estimated offset.", "known_error": "Against measurements, and as a share of their mean size, HSE06 missed the volumes of 12 dopants in Si, Ge, GaAs and diamond by 20% on average, the pressure shifts of 16 levels in Si, Ge, GaAs and InP by 19%, and the traceless dipoles of 6 defects in Si and diamond by 26%, with every clear sign right. Most of those levels' shifts are largely the band's own. No other host was checked, and so no oxide or nitride.", "definitions": "Strain and stress are positive in tension. The conventional cell's a lies along x and its b in the plane of x and y, and tensors are listed as xx, yy, zz, yz, xz and xy. The elastic dipole is minus the formation energy's slope in the strain, with the atoms' chemical potentials fixed. The relaxation volume is that energy's slope in the pressure, where 1 Å³ is 6.24 meV/GPa. It's the crystal's change of volume at a fixed number of sites. An atom's listed neighbours are only its nearest, and may leave out bonds that are over about a tenth longer. A charged defect's values depend on where its electrons go, and have the Fermi level tied to the valence band's top unless they name the conduction band. Where a strain splits either edge, dipoles and slopes take its mean, while the series takes the highest valence state and the lowest conduction one. Under biaxial strain the crystal is a film on the named plane with a free face, and under uniaxial stress a bar along the named direction with free sides, both by linear elasticity. The values hold only for the printed form and its copies under the host's symmetry. Any form on an unlike site or along an unlike bond wasn't strained, though it can lie close in energy and have slopes of the other sign.", "notes": ["All the methods share a supercell and k-point that needn't have the host's symmetry. Where an unpaired electron has nearly equal orbitals to choose from, that can pick one or turn the dipole.", "r²SCAN has no value for the charge 0, since its spin was shared out differently."], "host_crystal": {"space_group": "C2/m", "a_b_c_Å": {"HSE06": [12.279, 3.042, 5.808], "DD-r²SCAN": [12.163, 3.017, 5.77], "r²SCAN": [12.256, 3.04, 5.809], "HSEsol": [12.166, 3.019, 5.764]}, "β_in_HSE06_degrees": 103.8, "volume_per_atom_Å3": {"HSE06": 10.53, "DD-r²SCAN": 10.28, "r²SCAN": 10.51, "HSEsol": 10.28}, "bulk_modulus_GPa": {"HSE06": 181, "DD-r²SCAN": 197, "r²SCAN": 181, "HSEsol": 190}, "elastic_constants_in_HSE06_GPa": {"C11": 246, "C12": 127, "C13": 135, "C15": -19, "C22": 357, "C23": 81, "C25": 14, "C33": 358, "C35": 8, "C44": 52, "C46": 18, "C55": 76, "C66": 99}, "band_gap_eV": {"HSE06": 4.19, "DD-r²SCAN": 5.74, "r²SCAN": 3.02, "HSEsol": 4.31}, "gap_under_pressure_meV_per_GPa": {"HSE06": 46.3, "DD-r²SCAN": 44.7, "r²SCAN": 45.0, "HSEsol": 44.4, "G₀W₀": 53.8}, "dipole_to_add_per_unit_charge_for_the_conduction_band_in_HSE06_eV": [8.4, 7.8, 9.0, 0.0, -0.6, 0.0]}, "states": [{"charge": 1, "net_spin_μB": 2, "structure_in_HSE06": {"point_group_within_0.04_Å": "m", "in_words": "One Zn has 4 O at 1.85 to 2.01 Å, and lies 0.18 Å from a site of Ga, which in the perfect crystal has 4 neighbours at a mean 1.84 Å. The largest moments, in μB, are 0.68 on O and 0.66 on O.", "nearest_atoms_Å": ["Zn 0.00 0.00 0.00", "O -0.29 0.00 -1.83", "O -1.28 0.00 1.40", "O 1.15 -1.57 0.50", "O 1.14 1.57 0.51"]}, "Bader_charges_and_volumes_in_HSE06": "Zn +1.36 e and 10.0 Å³; the perfect host's Ga +2.01 e and 7.7 Å³; the perfect host's O -1.34 e and 12.4 Å³", "elastic_dipole_eV": {"HSE06": [11.2, 6.3, 0.5, 0.0, 0.9, 0.0], "DD-r²SCAN": [10.8, 6.1, 3.4, 0.0, 1.0, 0.0], "r²SCAN": [8.2, 5.1, 0.0, 0.0, 1.1, 0.0], "HSEsol": [11.4, 6.2, 0.0, 0.0, 0.9, 0.0]}, "relaxation_volume_Å3": {"HSE06": 6.1, "DD-r²SCAN": 6.1, "r²SCAN": 4.5, "HSEsol": 5.8}, "relaxation_volume_with_the_Fermi_level_at_the_conduction_band_Å3": {"HSE06": 13.5, "DD-r²SCAN": 13.2, "r²SCAN": 11.8, "HSEsol": 12.9}, "slopes_of_the_formation_energy": {"meV_per_%_of_biaxial_strain": {"(0 0 1)": {"HSE06": -173, "DD-r²SCAN": -150, "r²SCAN": -134, "HSEsol": -177}}, "meV_per_%_of_strain_under_uniaxial_stress": {"[1 0 0]": {"HSE06": -95, "DD-r²SCAN": -83, "r²SCAN": -71, "HSEsol": -99}}}}, {"charge": 0, "net_spin_μB": 1, "structure_in_HSE06": {"point_group_within_0.04_Å": "m", "in_words": "One Zn has 4 O at 1.89 to 2.02 Å, and lies 0.20 Å from a site of Ga, which in the perfect crystal has 4 neighbours at a mean 1.84 Å. The largest moments, in μB, are 0.82 on O.", "nearest_atoms_Å": ["Zn 0.00 0.00 0.00", "O 1.01 1.59 0.10", "O 1.01 -1.59 0.09", "O -1.47 0.00 1.22", "O -0.44 0.00 -1.97"]}, "Bader_charges_and_volumes_in_HSE06": "Zn +1.36 e and 9.9 Å³", "elastic_dipole_eV": {"HSE06": [3.6, 4.8, 4.6, 0.0, -0.5, 0.0], "DD-r²SCAN": [4.1, 5.2, 4.9, 0.0, -0.3, 0.0], "HSEsol": [3.4, 4.4, 4.0, 0.0, -0.4, 0.0]}, "relaxation_volume_Å3": {"HSE06": 3.7, "DD-r²SCAN": 3.7, "HSEsol": 3.2}, "slopes_of_the_formation_energy": {"meV_per_%_of_biaxial_strain": {"(0 0 1)": {"HSE06": -55, "DD-r²SCAN": -61, "HSEsol": -51}}, "meV_per_%_of_strain_under_uniaxial_stress": {"[1 0 0]": {"HSE06": -5, "DD-r²SCAN": -9, "HSEsol": -7}}}}, {"charge": -1, "net_spin_μB": 0, "structure_in_HSE06": {"point_group_within_0.1_Å": "m", "in_words": "One Zn has 6 O at 2.01 to 2.23 Å, and lies on a site of Ga, which in the perfect crystal has 6 neighbours at a mean 2.00 Å.", "nearest_atoms_Å": ["Zn 0.00 0.00 0.00", "O -1.99 0.00 -0.29", "O 0.40 1.62 -1.15", "O 0.40 -1.62 -1.14", "O 1.95 0.00 0.81", "O -0.15 -1.63 1.51", "O -0.15 1.63 1.51"]}, "Bader_charges_and_volumes_in_HSE06": "Zn +1.40 e and 8.5 Å³", "elastic_dipole_eV": {"HSE06": [4.6, 5.4, 4.4, 0.0, 0.1, 0.0], "DD-r²SCAN": [4.6, 5.5, 4.6, 0.0, -0.1, 0.0], "r²SCAN": [4.4, 5.1, 4.0, 0.0, 0.1, 0.0], "HSEsol": [4.3, 5.1, 4.1, 0.0, 0.0, 0.0]}, "relaxation_volume_Å3": {"HSE06": 4.2, "DD-r²SCAN": 3.9, "r²SCAN": 4.0, "HSEsol": 3.8}, "relaxation_volume_with_the_Fermi_level_at_the_conduction_band_Å3": {"HSE06": -3.2, "DD-r²SCAN": -3.2, "r²SCAN": -3.2, "HSEsol": -3.3}, "slopes_of_the_formation_energy": {"meV_per_%_of_biaxial_strain": {"(0 0 1)": {"HSE06": -73, "DD-r²SCAN": -72, "r²SCAN": -70, "HSEsol": -68}}, "meV_per_%_of_strain_under_uniaxial_stress": {"[1 0 0]": {"HSE06": -17, "DD-r²SCAN": -15, "r²SCAN": -17, "HSEsol": -15}}}}], "levels": [{"transition": "(+1/0)", "above_the_valence_band_eV": {"HSE06": 0.69, "DD-r²SCAN": 1.31, "HSEsol": 0.67}, "growth_of_its_distance_from_the_valence_band_meV_per_GPa": {"HSE06": -15, "DD-r²SCAN": -15, "HSEsol": -16}, "growth_of_its_distance_from_the_conduction_band_meV_per_GPa": {"HSE06": 61, "DD-r²SCAN": 59, "HSEsol": 61}}, {"transition": "(0/-1)", "notes": ["These charges' lowest forms are different centres, on unlike sites. So this level and its shifts hold only if the defect can move from one to the other."], "above_the_valence_band_eV": {"HSE06": 0.98, "DD-r²SCAN": 1.74, "HSEsol": 0.94}, "growth_of_its_distance_from_the_valence_band_meV_per_GPa": {"HSE06": 3, "DD-r²SCAN": 1, "HSEsol": 3}, "growth_of_its_distance_from_the_conduction_band_meV_per_GPa": {"HSE06": 43, "DD-r²SCAN": 43, "HSEsol": 41}}], "agreement_of_the_methods": "Each of the defect's volumes and slopes has 3 to 4 methods. Of the 14 that aren't close to zero, they agree on every sign, and their range is a median 12% of the largest size. They agree on the order of the charges' volumes.", "series_in_HSE06": {"hydrostatic_pressure": {"volume_change_%": [-1.5, 0.0, 1.5], "pressure_GPa": [2.8, 0.0, -2.63], "band_gap_eV": [4.316, 4.19, 4.065], "charge_+1": {"change_in_formation_energy_meV": [102, 0, -102], "the_same_at_the_conduction_band_meV": [228, 0, -228], "mean_distance_from_Zn_to_its_4_nearest_O_Å": [1.931, 1.941, 1.951]}, "charge_0": {"change_in_formation_energy_meV": [62, 0, -64], "mean_distance_from_Zn_to_its_4_nearest_O_Å": [1.914, 1.924, 1.936]}, "charge_-1": {"change_in_formation_energy_meV": [71, 0, -72], "mean_distance_from_Zn_to_its_6_nearest_O_Å": [2.092, 2.104, 2.117]}, "(+1/0)_above_the_valence_band_eV": [0.652, 0.692, 0.731], "(0/-1)_between_different_centres_above_the_valence_band_eV": [0.985, 0.977, 0.968]}, "biaxial_strain_on_(0 0 1)": {"strain_%": [-2.0, -1.0, 0.0, 1.0, 2.0], "stress_GPa": [-7.17, -3.62, 0.0, 3.62, 7.17], "volume_change_per_unit_strain": 1.39, "band_gap_eV": [4.386, 4.293, 4.19, 4.038, 3.861], "rise_of_the_valence_top_beyond_its_mean_slope_meV": [-2, -1, 0, 41, 98], "charge_+1": {"change_in_formation_energy_meV": [295, 162, 0, -138, -272], "the_same_at_the_conduction_band_meV": [491, 265, 0, -290, -601], "mean_distance_from_Zn_to_its_4_nearest_O_Å": [1.931, 1.935, 1.941, 1.948, 1.957]}, "charge_0": {"change_in_formation_energy_meV": [108, 55, 0, -56, -115], "mean_distance_from_Zn_to_its_4_nearest_O_Å": [1.906, 1.915, 1.924, 1.935, 1.945]}, "charge_-1": {"change_in_formation_energy_meV": [133, 70, 0, -117, -257], "mean_distance_from_Zn_to_its_6_nearest_O_Å": [2.079, 2.091, 2.104, 2.117, 2.131]}, "(+1/0)_above_the_valence_band_eV": [0.505, 0.585, 0.692, 0.774, 0.849], "(0/-1)_between_different_centres_above_the_valence_band_eV": [1.002, 0.992, 0.977, 0.916, 0.835], "notes": ["At +2%, the two levels of the charge 0 are in reverse order, so these forms give it no stable range there, though another of its centres might."]}, "uniaxial_stress_along_[1 0 0]": {"strain_%": [-1.0, 0.0, 1.0], "stress_GPa": [-1.6, 0.0, 1.59], "volume_change_per_unit_strain": 0.39, "band_gap_eV": [4.221, 4.19, 4.157], "charge_+1": {"change_in_formation_energy_meV": [92, 0, -94], "the_same_at_the_conduction_band_meV": [123, 0, -127], "mean_distance_from_Zn_to_its_4_nearest_O_Å": [1.94, 1.941, 1.942]}, "charge_0": {"change_in_formation_energy_meV": [6, 0, -5], "mean_distance_from_Zn_to_its_4_nearest_O_Å": [1.922, 1.924, 1.927]}, "charge_-1": {"change_in_formation_energy_meV": [16, 0, -19], "mean_distance_from_Zn_to_its_6_nearest_O_Å": [2.102, 2.104, 2.106]}, "(+1/0)_above_the_valence_band_eV": [0.605, 0.692, 0.781], "(0/-1)_between_different_centres_above_the_valence_band_eV": [0.987, 0.977, 0.962]}}, "run_times": ["HSE06 relaxation and search for lower states of the perfect supercell, in the DFT code (170 atoms): 29 s on one H200.", "HSE06 relaxation and search for lower states, in the DFT code, 3 runs (170 atoms): 34 to 36 s each on one H200.", "HSE06 relaxations and searches for lower states under strain of the perfect supercell, in the DFT code, 2 runs (170 atoms): 53 to 57 s each on one H200.", "HSE06 relaxations and searches for lower states under strain of the perfect supercell, in the DFT code (170 atoms): 91 s on one H100.", "HSE06 relaxations and searches for lower states under strain, in the DFT code, 3 runs (170 atoms): 169 to 225 s each on one H200.", "DD-r²SCAN relaxation and search for lower states of the perfect supercell, in the DFT code (170 atoms): 42 s on one H200.", "DD-r²SCAN relaxation and search for lower states, in the DFT code, 3 runs (170 atoms): 38 to 54 s each on one H200.", "r²SCAN relaxation and search for lower states of the perfect supercell, in the DFT code (170 atoms): 139 s on 8 vCPUs (AMD EPYC).", "r²SCAN relaxation and search for lower states, in the DFT code, 3 runs (170 atoms): 132 to 867 s each on 8 vCPUs (AMD EPYC, Intel Xeon).", "HSEsol relaxation and search for lower states of the perfect supercell, in the DFT code (170 atoms): 41 s on one H100.", "HSEsol relaxation and search for lower states, in the DFT code, 3 runs (170 atoms): 39 to 54 s each on one H200."]}